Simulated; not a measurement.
{"formula": "Y3Re2O10", "space_group": "C2/m", "property": "effective masses", "method": {"name": "r²SCAN without spin–orbit coupling or phonons, as the bare bands' conductivity masses, averaged over each edge's carriers at 300 K", "program": "The DFT code and BoltzTraP2 26.3.1"}, "notes": ["A carrier's mass is the harmonic mean over directions.", "The distance to the next band is the least at one k-point, among the states within 0.1 eV of the edge.", "The masses are averaged over magnetic domains.", "Spin–orbit coupling on its heavy atoms can change the masses markedly.", "The moments are held in their order, which a real crystal may have lost at 300 K. Another order, even of nearly the same energy, can halve or double a heavy mass.", "The remaining notes are on the crystal's structure and ground state.", "r²SCAN can choose the wrong magnetic order, or give one to a crystal that really has none."], "caution": "Some of these results are doubtful; see the notes after them.", "structure": {"cell": {"a": 7.587, "b": 7.467, "c": 6.944, "beta": 114.02}, "sites": [["Y", "2a", 0, 0, 0], ["Y", "4h", 0, 0.2552, 0.5], ["Re", "4i", 0.3671, 0, 0.8226], ["O", "4i", 0.0895, 0, 0.7141], ["O", "4i", 0.3372, 0, 0.5259], ["O", "4i", 0.3411, 0, 0.0909], ["O", "8j", 0.131, 0.2534, 0.2182]], "relaxed_in": "r²SCAN", "starting_structure": "a guess, made by putting other elements into another crystal's structure, and relaxing or resizing it with learned potentials"}, "values": {"electron_mass_mₑ": 5.6, "electron_masses_by_direction_mₑ": {"along b": 4.0, "at 10° from the normal to the bc plane": 4.7, "at 10° from c": 14}, "electron_density_of_states_mass_mₑ": 5.4, "effective_density_of_conduction_states_at_300_K_per_cm3": 3.2e+20, "distance_to_the_next_conduction_band_of_its_spin_eV": 0.27, "hole_mass_mₑ": 7.3, "hole_masses_by_direction_mₑ": {"along [101]": 5.1, "along b": 6.5, "at 6° from [10−1]": 16}, "hole_density_of_states_mass_mₑ": 5.1, "effective_density_of_valence_states_at_300_K_per_cm3": 2.9e+20, "distance_to_the_next_valence_band_of_its_spin_eV": 0.81}, "ground_state": {"method": "r²SCAN", "program": "dft", "energy_above_hull_meV_per_atom": 48, "magnetic_order": "antiferromagnetic"}, "notes_on_the_results": {"notes": ["The gap of these bands, 0.48 eV, is well under HSE06's, 1.27, but HSE06 can overstate the gaps of such compounds, so either may be the nearer.", "The real crystal may be a metal, without these band edges.", "The magnetic cell is twice as large as the crystal's primitive cell. That folds the bands, so the next band can be the same one, brought from another wavevector.", "The remaining notes are on the crystal's structure and ground state.", "In r²SCAN, a gap as narrow as this crystal's is often half the real one, or less."], "on_the_method": {"known_error": "We have no test on magnets or on bands as narrow as its electrons' and holes', whose masses depend strongly on the functional, and whose real carriers often hop as small polarons."}}, "run_times": {"this_property": ["r²SCAN single point with band energies, 4 runs (30 atoms, 150 k-points, spin-polarised): from 1.8 min (bands at 82 k-points) to 3.0 min (bands at 320 k-points) on 16 vCPUs (Intel Xeon), summing to 10 min.", "BoltzTraP2, band interpolation and Boltzmann transport (30 atoms, 6 bands, 344 irreducible k-points): 6 s on 4 vCPUs (AMD EPYC).", "Together these used 2.7 vCPU-hours."]}}